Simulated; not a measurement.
{"property": "local vibrational modes of a defect", "host": "wurtzite GaN", "formula": "GaN", "defect": "Ca on a site of Ga paired with an interstitial F", "symbol": "Ca_Ga–F_i", "charge": "-2", "space_group_of_the_host": "P6_3mc", "series": ["Local modes of an interstitial F paired with another defect, in wurtzite GaN", "Local modes of Ca_Ga–F_i in wurtzite GaN, by charge", "Local modes of Ca_Ga–F_i(-2) across hosts"], "method": "Every value is calculated by DFT, and not measured, in the plane-wave PAW program VASP 6.6.1, and is in the meta-GGA r²SCAN unless it's under another method's name. The cell has 72 sites, on the lattice of r²SCAN in our DFT code, with one mean-value k-point, a cutoff of 500 eV and the PAW files Ca_sv_GW, F_GW_new, Ga_d_GW and N_GW_new. Its charge has a uniform background, and its forces no correction for that. Each run began with a rough one in PBEsol, from neutral atoms, whose mismatch in charge can set off a BRMIX warning there. The form and spin that it starts from were the lowest at this charge in HSE06, in a search of many sites, shapes and spins in our DFT code, on an earlier build, in which this charge is stable for some Fermi levels. That leaves out states whose carrier spreads into the host's bands. Such a search misses a lower form in about 4% of cases. r²SCAN relaxed that start, and moved the light atom (F#1) by ±0.02 Å along three axes. The other force constants began as the perfect supercell's in r²SCAN, with guessed springs for new bonds. Those that a local mode needs were then calculated, by further moves along it, until at least 95% of it lay along calculated moves. That analysis is by our own code. To compare methods, the screened hybrid HSE06 and the GGAs PBEsol and RPBE were each set to relax the defect in that cell, and to move it there along the highest of those modes, up to three (only the highest of a degenerate set), allowing for a small change in their shape. All keep that one lattice. Each method's own would change its values. There is no dispersion term, spin–orbit coupling, temperature or zero-point expansion of the lattice.", "lab_check": "For modes of heavier atoms, r²SCAN passed a check against 45 measured lines in semiconductors, with none in an oxide. It found no mode for one. Its harmonic values of the rest were 2.0% off on average and 9% at worst, and its changes between defects in one host were 8% off, with the right sign in 269 of the 270 that were over 3%. HSE06 was about 2% off, and PBEsol and RPBE 3 to 4% too low. Over both H and heavier atoms, 45 isotope shifts were 4.6% off. Most of the measured lines were read in abstracts, reviews and tables, and no mode in a gap of the host's bands was among them.", "known_error": "In 95 defects in oxides, nitrides and other crystals with wide gaps, a cell of about twice this size changed local modes by 0.5% on average and 2.6% at most, but for one that relaxed otherwise. A 2×2×2 k-mesh changed those of about 120 defects by 0.2% on average and 3% at most. Harder PAW files at 950 eV changed 115 defects' modes by 0.5% on average and 7% at most. Moving every atom changed three defects' by at most 0.2%. A mode near a band's edge can count as local in one cell and not in another, and one can be missed if it's weakly localised, above all in a gap, or if it lies mostly on a displaced neighbour. Under 1,000 cm⁻¹ HSE06's values, which come from its forces, are now and then rough. ", "definitions": "A local mode here lies outside the perfect crystal's phonon bands (over 1% above their top, or in a gap and 2.5% clear of them), and has at least 30% of its kinetic energy on the light atoms and their neighbours. The defect's other atoms may have modes of their own, which are given apart, and only where they were calculated and lie over 2% above the bands. The point group is that of the atoms within about 3 Å of the defect, to 0.05 Å. Modes that it makes degenerate are given as one, at their mean, since the cell's shape and its k-points can split them, and can lower the point group too. Wavenumbers are harmonic unless they're called anharmonic, and are for each element's commonest isotope. Whether a mode shows in infrared absorption or Raman scattering isn't calculated. A light atom's force constants and own wavenumbers are with every other atom held, along its three principal axes, and aren't lines of a spectrum. Its quartiles are those of the wavenumbers among which its kinetic energy along that axis is shared once all atoms move. Inside the host's bands these are rough, since they rest mostly on the perfect crystal's force constants, and are no sharp lines. A small v is a vacancy.", "notes": ["In its shape's description a list of an atom's neighbours stops at twelve, so more can lie within its range of lengths.", "The partly guessed force constants suggest a further mode above the host's bands, on the defect's other atoms. It wasn't calculated, and may be false."], "structure_in_r²SCAN": {"shape": "One Ca lies on a 4-fold site of Ga, with 1 F at 2.07 Å and 4 N at 2.22 to 2.33 Å. One F lies between the sites, with 5 Ga at 2.00 to 2.58 Å, 1 Ca at 2.07 Å and 6 N at 2.33 to 2.55 Å. Those two atoms are 2.07 Å apart.", "point_group": "Cs", "atoms_Å": {"F#1": "0.000 0.000 0.000", "Ga#2": "0.018 -1.846 -0.760", "Ga#3": "1.618 0.895 -0.759", "Ca#4": "-1.628 0.944 -0.867", "N#5": "0.011 -1.968 1.254", "N#6": "1.718 0.951 1.260", "N#7": "-1.644 0.946 1.463", "N#8": "1.668 -0.974 -1.478", "N#9": "-1.616 -1.229 -1.546", "N#10": "-1.586 0.913 -3.967", "N#11": "-3.464 2.003 -1.532", "N#12": "0.271 2.000 -1.553"}, "largest_force_left_eV/Å": 0.007}, "electrons_in_r²SCAN": {"net_spin_μB": 0, "least_gap_within_one_spin_at_the_k_point_eV": 3.33, "energies_of_other_net_spins_above_it_unrelaxed_eV": {"2 μB": 3.38}}, "top_of_the_host's_phonon_bands_in_r²SCAN": "742 cm⁻¹, from the force constants of a perfect cell of 156 sites. Those lack the long-range field of the longest longitudinal optical waves, which may lie higher, or in a gap. Without that field a gap among the optical bands can also close, and a mode in it then isn't listed.", "local_modes": [{"r²SCAN_wavenumber_cm⁻¹": 819, "degeneracy": 1, "lies": "10% above the host's phonon bands", "motion": "It's mostly a motion of other atoms, with under a tenth of its kinetic energy on F#1.", "shares_of_its_kinetic_energy": {"N#7": 0.56, "N#5": 0.15, "N#6": 0.15, "F#1": 0.03}, "moves_for_a_longest_of_1": {"F#1": "0.00 0.00 -0.19", "N#5": "0.01 -0.50 0.16", "N#6": "0.43 0.25 0.17", "N#7": "-0.85 0.49 0.17", "N#8": "0.03 -0.01 -0.09", "N#9": "-0.02 0.02 -0.09", "N#11": "-0.03 0.05 0.06", "N#12": "-0.03 0.01 -0.09"}, "changes_of_bonds_with_those_moves": {"F#1–Ca#4": -0.12, "F#1–N#6": 0.61, "F#1–N#5": 0.61, "F#1–N#7": 1.0}, "isotopes_in_r²SCAN": [{"change": "¹⁵N in place of ¹⁴N at N#7", "wavenumber_cm⁻¹": 809, "shift_cm⁻¹": -10.0}], "by_method_cm⁻¹": {"r²SCAN": 819, "HSE06": 821, "PBEsol": 793, "RPBE": 807}, "methods'_range_as_%_of_their_mean": 3.4}, {"r²SCAN_wavenumber_cm⁻¹": 796, "degeneracy": 1, "lies": "7% above the host's phonon bands", "motion": "It's mostly a motion of other atoms, with under a tenth of its kinetic energy on F#1.", "shares_of_its_kinetic_energy": {"N#7": 0.28, "N#5": 0.27, "N#6": 0.26, "F#1": 0.06}, "moves_for_a_longest_of_1": {"F#1": "-0.32 0.19 -0.11", "Ca#4": "0.05 -0.03 0.04", "N#5": "-0.05 -0.91 0.37", "N#6": "0.75 0.51 0.37", "N#7": "0.86 -0.47 -0.20", "N#8": "0.09 -0.06 -0.12", "N#9": "-0.10 -0.02 0.00", "N#11": "0.03 0.03 -0.15", "N#12": "-0.03 0.12 0.04"}, "changes_of_bonds_with_those_moves": {"F#1–Ga#2": 0.13, "F#1–Ga#3": 0.13, "F#1–Ca#4": -0.45, "F#1–N#6": 1.18, "F#1–N#5": 1.18, "F#1–N#7": -1.13, "F#1–N#8": 0.4}, "by_method_cm⁻¹": {"r²SCAN": 796, "HSE06": 795, "PBEsol": 770, "RPBE": 785}, "methods'_range_as_%_of_their_mean": 3.3}, {"r²SCAN_wavenumber_cm⁻¹": 788, "degeneracy": 1, "lies": "6% above the host's phonon bands", "motion": "It's mostly a motion of other atoms, with under a tenth of its kinetic energy on F#1.", "shares_of_its_kinetic_energy": {"N#5": 0.39, "N#6": 0.39, "F#1": 0.06}, "moves_for_a_longest_of_1": {"F#1": "-0.18 -0.30 0.00", "N#5": "-0.01 0.92 -0.38", "N#6": "0.80 0.46 0.38", "N#9": "0.15 0.01 0.11", "N#11": "0.04 0.11 -0.04", "N#12": "-0.08 0.12 -0.14"}, "changes_of_bonds_with_those_moves": {"F#1–Ga#2": -0.29, "F#1–Ga#3": 0.29, "F#1–N#6": 1.24, "F#1–N#5": -1.23}, "by_method_cm⁻¹": {"r²SCAN": 788, "HSE06": 788, "PBEsol": 762, "RPBE": 777}, "methods'_range_as_%_of_their_mean": 3.4}, {"r²SCAN_wavenumber_cm⁻¹": 511, "degeneracy": 1, "lies": "in the gap between the host's phonon bands, from 342 to 538 cm⁻¹", "motion": "It's mostly a motion of other atoms, with under a tenth of its kinetic energy on F#1.", "shares_of_its_kinetic_energy": {"N#6": 0.2, "N#10": 0.19, "N#5": 0.14, "N#12": 0.08, "N#9": 0.05, "F#1": 0.03}, "moves_for_a_longest_of_1": {"F#1": "0.25 -0.19 0.14", "Ga#2": "-0.03 0.03 -0.08", "Ga#3": "-0.03 0.02 -0.10", "Ca#4": "-0.15 0.07 0.06", "N#5": "-0.20 0.21 0.79", "N#6": "-0.39 0.13 0.91", "N#7": "0.06 0.03 0.02", "N#8": "0.01 -0.02 0.07", "N#9": "0.11 -0.50 -0.03", "N#10": "-0.11 0.07 0.98", "N#11": "-0.24 0.13 -0.03", "N#12": "0.59 0.19 -0.06"}, "changes_of_bonds_with_those_moves": {"F#1–Ga#2": -0.11, "F#1–Ca#4": 0.46, "F#1–N#7": 0.14, "F#1–N#8": -0.19}}, {"r²SCAN_wavenumber_cm⁻¹": 479, "degeneracy": 1, "lies": "in the gap between the host's phonon bands, from 342 to 538 cm⁻¹", "motion": "It's mostly a motion of other atoms, with under a tenth of its kinetic energy on F#1.", "shares_of_its_kinetic_energy": {"N#7": 0.36, "N#9": 0.15, "N#12": 0.14, "F#1": 0.08, "Ca#4": 0.07}, "moves_for_a_longest_of_1": {"F#1": "0.29 -0.18 -0.20", "Ca#4": "0.07 -0.04 -0.25", "N#5": "-0.07 0.04 0.17", "N#6": "-0.05 0.02 0.14", "N#7": "0.22 -0.11 0.97", "N#8": "0.10 -0.10 -0.09", "N#9": "-0.12 0.61 0.18", "N#10": "-0.03 0.01 0.09", "N#12": "-0.57 -0.20 0.18"}, "changes_of_bonds_with_those_moves": {"F#1–Ga#2": -0.22, "F#1–Ga#3": -0.21, "F#1–Ca#4": 0.26, "F#1–N#7": 0.79, "F#1–N#8": -0.23}, "isotopes_in_r²SCAN": [{"change": "¹⁵N in place of ¹⁴N at N#7", "wavenumber_cm⁻¹": 474, "shift_cm⁻¹": -5.4}]}, {"r²SCAN_wavenumber_cm⁻¹": 444, "degeneracy": 1, "lies": "in the gap between the host's phonon bands, from 342 to 538 cm⁻¹", "shares_of_its_kinetic_energy": {"F#1": 0.27, "N#7": 0.25, "N#9": 0.09, "N#12": 0.09, "N#11": 0.07, "Ca#4": 0.04}, "moves_for_a_longest_of_1": {"F#1": "0.65 -0.36 0.50", "Ga#2": "0.04 -0.07 -0.02", "Ga#3": "0.08 0.00 -0.02", "Ca#4": "-0.19 0.11 -0.11", "N#5": "-0.01 -0.12 0.19", "N#6": "0.10 0.06 0.20", "N#7": "-0.11 0.06 -0.99", "N#8": "0.10 -0.03 -0.11", "N#9": "-0.04 0.55 0.18", "N#10": "-0.03 0.01 -0.18", "N#11": "-0.41 0.25 -0.21", "N#12": "-0.50 -0.24 0.18"}, "changes_of_bonds_with_those_moves": {"F#1–Ga#3": -0.1, "F#1–Ca#4": 1.13, "F#1–N#6": -0.39, "F#1–N#5": -0.37, "F#1–N#7": -0.23, "F#1–N#8": -0.14}, "direction_of_F#1's_move": "56° from the c axis", "isotopes_in_r²SCAN": [{"change": "¹⁵N in place of ¹⁴N at N#7", "wavenumber_cm⁻¹": 439, "shift_cm⁻¹": -4.5}]}, {"r²SCAN_wavenumber_cm⁻¹": 387, "degeneracy": 1, "lies": "in the gap between the host's phonon bands, from 342 to 538 cm⁻¹", "shares_of_its_kinetic_energy": {"F#1": 0.71, "N#6": 0.04, "N#5": 0.04, "N#12": 0.02, "N#9": 0.02}, "moves_for_a_longest_of_1": {"F#1": "0.49 0.87 0.00", "Ga#2": "0.01 -0.08 -0.01", "Ga#3": "-0.07 -0.03 0.01", "Ca#4": "-0.04 -0.07 0.00", "N#5": "-0.03 0.08 -0.26", "N#6": "0.08 0.00 0.26", "N#8": "-0.08 -0.13 0.01", "N#9": "0.07 0.14 0.11", "N#12": "0.09 0.14 -0.12"}, "changes_of_bonds_with_those_moves": {"F#1–Ga#2": 0.88, "F#1–Ga#3": -0.86, "F#1–N#6": -0.51, "F#1–N#5": 0.53}, "direction_of_F#1's_move": "90° from the c axis"}, {"r²SCAN_wavenumber_cm⁻¹": 375, "degeneracy": 1, "lies": "in the gap between the host's phonon bands, from 342 to 538 cm⁻¹", "shares_of_its_kinetic_energy": {"F#1": 0.4, "Ga#3": 0.09, "Ga#2": 0.09, "Ca#4": 0.08, "N#7": 0.05}, "moves_for_a_longest_of_1": {"F#1": "-0.58 0.30 0.76", "Ga#2": "0.04 -0.22 -0.11", "Ga#3": "0.20 0.09 -0.11", "Ca#4": "-0.21 0.14 -0.17", "N#5": "0.02 -0.06 -0.04", "N#6": "0.06 0.01 -0.07", "N#7": "-0.05 0.02 0.42", "N#8": "-0.18 0.09 0.15", "N#10": "-0.01 0.01 0.09", "N#11": "-0.19 0.10 -0.07", "N#12": "0.00 -0.05 0.03"}, "changes_of_bonds_with_those_moves": {"F#1–Ga#2": 0.81, "F#1–Ga#3": 0.87, "F#1–N#5": -0.12, "F#1–N#7": -0.68, "F#1–N#8": 0.73}, "direction_of_F#1's_move": "41° from the c axis"}], "light_atoms_in_r²SCAN": [{"atom": "F#1", "neighbours_Å": {"Ga#2": 1.996, "Ga#3": 1.999, "Ca#4": 2.072, "N#6": 2.333, "N#5": 2.333, "N#7": 2.396, "N#8": 2.432}, "principal_axes": [{"axis": "-0.85 0.49 -0.21", "force_constant_eV/Å²": 17.8, "own_wavenumber_cm⁻¹": 504, "quartiles_cm⁻¹": [380, 480, 560]}, {"axis": "0.50 0.86 0.00", "force_constant_eV/Å²": 13.7, "own_wavenumber_cm⁻¹": 442, "quartiles_cm⁻¹": [390, 390, 390]}, {"axis": "-0.18 0.10 0.98", "force_constant_eV/Å²": 10.6, "own_wavenumber_cm⁻¹": 389, "quartiles_cm⁻¹": [310, 340, 380]}]}], "bonds_by_method_Å": {"mean from F#1 to Ga#2 and Ga#3": {"r²SCAN": 1.998, "HSE06": 2.0, "PBEsol": 2.011, "RPBE": 2.027}}, "host_crystal": {"primitive_cell_Å": ["3.1839 0.0000 0.0000", "-1.5920 2.7574 0.0000", "0.0000 0.0000 5.1846"], "supercell_matrices": {"72 sites": [[-2, 1, 1], [2, -1, 1], [3, 3, 1]]}}, "run_times": ["r²SCAN relaxation, force constants and local modes, in VASP, in the small cell (73 atoms): 7,521 s on 16 vCPUs (Intel Xeon).", "HSE06 relaxation and displacements, in VASP, in the small cell (73 atoms): 3,040 s on 32 vCPUs (AMD EPYC).", "PBEsol relaxation and displacements, in VASP, in the small cell (73 atoms): 446 s on 16 vCPUs (Intel Xeon).", "RPBE relaxation and displacements, in VASP, in the small cell (73 atoms): 1,036 s on 16 vCPUs (AMD EPYC).", "r²SCAN single point at another spin, in VASP, in the small cell (73 atoms): 302 s on 16 vCPUs (AMD EPYC)."]}